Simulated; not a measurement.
{"material": "Fm-3m BaSe(100) on I4/mmm SnF₄(001)", "family": "junctions of semiconductors and insulators", "design": {"substrate": "SnF4", "film": "BaSe", "fit": 1}, "method": "One abrupt interface between two stoichiometric slabs in vacuum, at 0 K, with the film strained to the substrate. Indices are on the axes of each space group's standard setting. Each crystal was relaxed beforehand in r²SCAN+rVV10 in VASP. The learned potential PET-MAD ranked its faces and endings, and with D3 chose the arrangement, and but for magnetic metals and some other magnets set the film's thinning and inner displacements and each slab's far face, which DFT holds as they are. r²SCAN+rVV10 in our DFT code (PAW, 480 eV, dipole correction) relaxed up to 6 Å on each side of the interface, and the same atoms of each slab alone, for up to three pairs of endings. The values are those of the pair with the highest work of separation less the cost of its two cuts, which is the potential's less what the bare slabs gain in DFT. Band edges are those of the unstrained bulk crystals in HSE06, plus any spin–orbit shift from r²SCAN in VASP, lined up by the atoms' potentials in each slab's middle, and followed to the interface along any field there.", "check_against_measurements": {"summary": "The valence offsets were compared with published measurements on 103 pairs, whatever face was measured, and the conduction offsets on 40, many of them derived from measured gaps. They were 0.91 and 0.93 eV off (root mean square). Half of the valence offsets were within 0.38 eV, but 19 missed by over 1 eV, and the worst by 3.9 eV. Sorted afterwards, those with a face that is said to be made neutral by a partly filled plane, or with a warning of a field, did no better than predicting no change, and those with a gap of over 6 eV were about 1.2 eV off. The work and the dipole are unchecked. About a fifth of the library was added after this comparison: most of its magnets, ordered alloys and semimetals, every crystal of over 24 atoms, and those with Pr, Nd or a noble gas.", "properties": {"valence offset": {"bar": "missed, with a mean error in a change of 0.92 eV, against a bar of 0.35 and 1.76 for predicting no change", "least_change_taken_as_resolved": "0.95 eV"}, "conduction offset": {"bar": "missed, with a mean error in a change of 0.70 eV, against a bar of 0.35 and 1.42 for predicting no change", "least_change_taken_as_resolved": "0.95 eV"}}}, "known_limit": "Our DFT code often warns that a k-mesh, which is shifted off Γ, lacks the crystal's symmetry. For 107 bulk crystals with that warning, the HSE06 gaps were within 0.1 eV of VASP's. Its effect on the slabs is untested.", "warnings": ["Nothing tests how far the two crystals would react in time, or whether this interface could be grown. Other faces, endings or oxygen contents can give very different values."], "caution": "Some of these results are doubtful; see the notes after them.", "substrate": {"formula": "SnF4", "space_group": "I4/mmm", "lattice_lengths_A": [4.065, 4.065, 7.606], "face": "(001)", "cells_in_the_ending": 1, "outer_planes_before_relaxing": "F, SnF₂ at 1.9 Å", "on_the_relaxed_bare_face": "each element's outermost atom lies at a depth of 0.0 Å for F and 1.9 Å for Sn", "hse06_gap_eV": 5.54, "r2scan_rvv10_gap_without_spin_orbit_coupling_eV": 4.07, "spin_orbit_coupling_included": true, "bare_ionisation_energy_eV": 12.5, "bare_electron_affinity_eV": 6.96}, "film": {"formula": "BaSe", "space_group": "Fm-3m", "lattice_lengths_A": [6.609, 6.609, 6.609], "face": "(100)", "cells_in_the_ending": 1, "outer_planes_before_relaxing": "BaSe, BaSe at 3.3 Å", "on_the_relaxed_bare_face": "each element's outermost atom lies at a depth of 0.0 Å for Se and 0.0 Å for Ba", "note": "The lattice lengths are the unstrained crystal's, and the bare levels the strained film's.", "hse06_gap_eV": 2.67, "r2scan_rvv10_gap_without_spin_orbit_coupling_eV": 2.31, "spin_orbit_coupling_included": true, "bare_ionisation_energy_eV": 4.61, "bare_electron_affinity_eV": 1.95}, "fit": "4 cells of BaSe(100) on 5 of SnF₄(001), with [01-1] along [120], in 82.6 Å² and 173 atoms; the film is strained by −2.8% and −2.8% in the plane and +1.1% along its normal", "values": {"valence_offset_eV": 5.42, "conduction_offset_eV": 2.54, "work_of_separation_J_per_m2": 0.38, "shortest_distance_across_A": 2.67, "interface_dipole_eV": -2.46, "alignment": "staggered (type II), with the lower conduction edge in SnF₄ and the higher valence edge in BaSe"}, "standard_errors": {"valence_offset_eV": 0.2, "conduction_offset_eV": 0.2, "interface_dipole_eV": 0.2}, "definitions": {"valence_offset_eV": "The film's valence edge less the substrate's.", "conduction_offset_eV": "The film's conduction edge less the substrate's.", "work_of_separation_J_per_m2": "The energy to part the interface into two relaxed slabs, with the film still strained.", "shortest_distance_across_A": "The shortest distance between an atom of the substrate and one of the film.", "interface_dipole_eV": "How far joining raises the film's levels against the substrate's, from where a common vacuum level puts them.", "standard_errors": "Rough allowances for tied endings, a field in a slab, charge in r²SCAN's bands or a semimetal's gap on the k-mesh. They aren't statistical, and leave out the method's own error."}, "search": ["the learned potential PET-MAD, with D3's dispersion, relaxed 32 placings, and has a work of separation of 0.73 J/m² for this one", "SnF₄ ends, before relaxing and in one cell of its face, in F, SnF₂ at 1.9 Å", "BaSe ends, before relaxing and in one cell of its face, in BaSe, BaSe at 3.3 Å"], "other_endings": [], "bonding": "shortest distance across 2.67 Å (Ba–F, the film's atom first); contacts within 1.17 times their covalent radii and 0.7 Å of both atoms' shortest: Ba–F 6.1 per nm² at 2.67–2.98 Å", "structure": {"cell_A": [[4.065, 8.129, 0.0], [-8.129, 4.065, 0.0], [0.0, 0.0, 51.84]], "symbols": "F Sn F F F F Sn F F F F Sn F F F F Sn F F F F Sn F F F F Sn F F F F Sn F F F F Sn F F F F Sn F F F F Sn F F F F Sn F F F F Sn F F F F Sn F F F F Sn F F F F Sn F F F F Sn F F F F Sn F F F F Sn F F F F Sn F F F F Sn F F F F Sn F F F F Sn F F F F Sn F F F F Sn F F F F Sn F F F Ba Se Ba Se Ba Se Ba Se Ba Se Ba Se Ba Se Ba Se Ba Se Ba Se Ba Se Ba Se Ba Se Ba Se Ba Se Ba Se Ba Se Ba Se Ba Se Ba Se Ba Se Ba Se Ba Se Ba Se", "substrate_atoms": 125, "positions_from_the_learned_potential_A": [[-4.08, 4.07, 6.67], [-4.07, 4.06, 8.55], [-4.07, 6.09, 8.54], [-2.04, 4.06, 8.54], [-0.0, 8.13, 10.44], [-2.03, 6.1, 10.57], [-2.03, 6.1, 12.47], [-2.03, 4.06, 12.47], [-4.06, 6.1, 12.47], [-2.03, 6.1, 14.37], [-4.06, 4.06, 14.37], [-4.06, 4.06, 16.27], [-4.06, 6.1, 16.27], [-2.03, 4.06, 16.27], [-0.0, 8.13, 18.17], [-2.03, 6.1, 18.17], [-2.03, 6.1, 20.07], [-2.03, 4.06, 20.07], [-4.06, 6.1, 20.07], [-2.04, 6.12, 21.99], [-4.0, 4.06, 22.0], [-4.05, 4.07, 23.87], [-4.02, 6.11, 24.05], [-2.04, 4.05, 24.09], [0.04, 7.9, 25.76], [-4.08, 8.13, 6.67], [-4.07, 8.13, 8.55], [-4.07, 10.16, 8.54], [-2.04, 8.13, 8.54], [-4.07, 4.07, 10.44], [-2.03, 10.16, 10.57], [-2.03, 10.16, 12.47], [-2.03, 8.13, 12.47], [-4.06, 10.16, 12.47], [-2.03, 10.16, 14.37], [-4.06, 8.13, 14.37], [-4.06, 8.13, 16.27], [-4.06, 10.16, 16.27], [-2.03, 8.13, 16.27], [-4.06, 4.06, 18.17], [-2.03, 10.16, 18.17], [-2.03, 10.16, 20.07], [-2.03, 8.13, 20.07], [-4.06, 10.16, 20.07], [-2.04, 10.15, 22.0], [-4.07, 8.13, 21.99], [-4.05, 8.14, 23.86], [-4.1, 10.18, 24.0], [-2.01, 8.14, 24.01], [-4.29, 4.04, 25.78], [4.05, 8.13, 6.67], [4.06, 8.13, 8.55], [-0.0, 2.03, 8.54], [-6.1, 4.06, 8.54], [-4.07, 8.13, 10.44], [-6.1, 6.1, 10.57], [-6.1, 6.1, 12.47], [-6.1, 4.06, 12.47], [-0.0, 2.03, 12.47], [-6.1, 6.1, 14.37], [-8.13, 4.06, 14.37], [0.0, 0.0, 16.27], [-0.0, 2.03, 16.27], [-6.1, 4.06, 16.27], [-4.06, 8.13, 18.17], [-6.1, 6.1, 18.17], [-6.1, 6.1, 20.07], [-6.1, 4.06, 20.07], [-0.0, 2.03, 20.07], [-6.08, 6.09, 21.99], [3.99, 8.14, 21.96], [-8.11, 4.09, 23.84], [-0.0, 2.07, 24.1], [-6.09, 4.08, 23.84], [-4.04, 8.14, 25.79], [-0.01, 4.07, 6.67], [-0.0, 4.06, 8.55], [-0.0, 6.09, 8.54], [2.03, 4.06, 8.54], [-0.0, 0.0, 10.44], [2.03, 6.1, 10.57], [2.03, 6.1, 12.47], [2.03, 4.06, 12.47], [-0.0, 6.1, 12.47], [2.03, 6.1, 14.37], [0.0, 4.06, 14.37], [-0.0, 4.06, 16.27], [-0.0, 6.1, 16.27], [2.03, 4.06, 16.27], [4.06, 8.13, 18.17], [2.03, 6.1, 18.17], [2.03, 6.1, 20.07], [2.03, 4.06, 20.07], [-0.0, 6.1, 20.07], [2.04, 6.09, 21.99], [-0.02, 4.03, 21.98], [0.0, 4.09, 23.86], [-0.0, 6.1, 23.82], [-6.09, 8.11, 24.03], [-7.86, 4.09, 25.75], [-0.01, 8.13, 6.67], [-0.0, 8.13, 8.55], [-0.0, 10.16, 8.54], [2.03, 8.13, 8.54], [-0.0, 4.07, 10.44], [-2.03, 2.03, 10.57], [-2.03, 2.03, 12.47], [2.03, 8.13, 12.47], [-4.06, 2.03, 12.47], [-2.03, 2.03, 14.37], [0.0, 8.13, 14.37], [-0.0, 8.13, 16.27], [-4.06, 2.03, 16.27], [2.03, 8.13, 16.27], [-0.0, 4.06, 18.17], [-2.03, 2.03, 18.17], [-2.03, 2.03, 20.07], [2.03, 8.13, 20.07], [-4.06, 2.03, 20.07], [-2.03, 2.03, 22.0], [0.04, 8.19, 21.98], [0.02, 8.12, 23.85], [0.03, 10.14, 24.11], [2.06, 8.15, 24.08], [-0.02, 4.36, 25.77], [0.86, 3.07, 45.15], [-2.19, 2.05, 45.17], [-2.19, 2.05, 41.88], [0.86, 3.07, 41.88], [0.85, 3.07, 38.54], [-2.2, 2.05, 38.54], [-2.2, 2.05, 35.2], [0.85, 3.07, 35.2], [0.86, 3.07, 31.8], [-2.19, 2.05, 31.9], [-2.2, 2.05, 28.44], [0.87, 3.03, 28.64], [2.89, 7.13, 45.15], [-0.16, 6.12, 45.17], [-0.16, 6.12, 41.88], [2.89, 7.14, 41.88], [2.89, 7.13, 38.54], [-0.16, 6.12, 38.54], [-0.16, 6.12, 35.2], [2.89, 7.13, 35.2], [2.89, 7.13, 31.8], [-0.15, 6.12, 31.92], [-0.15, 6.13, 28.14], [2.86, 7.12, 28.64], [-3.21, 5.1, 45.15], [-6.26, 4.09, 45.17], [-6.26, 4.09, 41.88], [-3.21, 5.1, 41.88], [-3.21, 5.1, 38.54], [-6.26, 4.08, 38.54], [-6.26, 4.08, 35.2], [-3.21, 5.1, 35.2], [-3.2, 5.1, 31.8], [-6.26, 4.09, 31.92], [-6.25, 4.08, 28.14], [-3.17, 5.13, 28.64], [-1.18, 9.17, 45.15], [-4.22, 8.15, 45.17], [-4.23, 8.15, 41.88], [-1.18, 9.17, 41.88], [-1.18, 9.16, 38.54], [-4.23, 8.15, 38.54], [-4.23, 8.15, 35.2], [-1.18, 9.16, 35.2], [-1.17, 9.16, 31.8], [-4.23, 8.15, 31.93], [-4.22, 8.15, 28.48], [-1.2, 9.2, 28.64]], "relaxed_positions_A": [[-4.08, 4.07, 6.67], [-4.07, 4.06, 8.55], [-4.07, 6.09, 8.54], [-2.04, 4.06, 8.54], [-0.0, 8.13, 10.44], [-2.03, 6.1, 10.57], [-2.03, 6.1, 12.47], [-2.03, 4.06, 12.47], [-4.06, 6.1, 12.47], [-2.03, 6.1, 14.37], [-4.06, 4.06, 14.37], [-4.06, 4.06, 16.27], [-4.06, 6.1, 16.27], [-2.03, 4.06, 16.27], [0.0, 8.13, 18.17], [-2.03, 6.1, 18.17], [-2.03, 6.1, 20.07], [-2.03, 4.06, 20.07], [-4.06, 6.1, 20.07], [-2.03, 6.11, 21.97], [-4.01, 4.05, 21.99], [-4.08, 4.06, 23.88], [-4.04, 6.1, 24.0], [-2.06, 4.03, 24.08], [0.03, 7.85, 25.78], [-4.08, 8.13, 6.67], [-4.07, 8.13, 8.55], [-4.07, 10.16, 8.54], [-2.04, 8.13, 8.54], [-4.07, 4.07, 10.44], [-2.03, 10.16, 10.57], [-2.03, 10.16, 12.47], [-2.03, 8.13, 12.47], [-4.06, 10.16, 12.47], [-2.03, 10.16, 14.37], [-4.06, 8.13, 14.37], [-4.06, 8.13, 16.27], [-4.06, 10.16, 16.27], [-2.03, 8.13, 16.27], [-4.06, 4.06, 18.17], [-2.03, 10.16, 18.17], [-2.03, 10.16, 20.07], [-2.03, 8.13, 20.07], [-4.06, 10.16, 20.07], [-2.03, 10.15, 21.97], [-4.07, 8.13, 21.96], [-4.07, 8.13, 23.85], [-4.1, 10.17, 23.99], [-2.04, 8.16, 23.99], [-4.36, 4.02, 25.79], [4.05, 8.13, 6.67], [4.06, 8.13, 8.55], [-0.0, 2.03, 8.54], [-6.1, 4.06, 8.54], [-4.07, 8.13, 10.44], [-6.1, 6.1, 10.57], [-6.1, 6.1, 12.47], [-6.1, 4.06, 12.47], [0.0, 2.03, 12.47], [-6.1, 6.1, 14.37], [-8.13, 4.06, 14.37], [0.0, 0.0, 16.27], [0.0, 2.03, 16.27], [-6.1, 4.06, 16.27], [-4.06, 8.13, 18.17], [-6.1, 6.1, 18.17], [-6.1, 6.1, 20.07], [-6.1, 4.06, 20.07], [0.0, 2.03, 20.07], [-6.1, 6.11, 21.98], [4.01, 8.17, 21.97], [-8.13, 4.08, 23.87], [-0.04, 2.06, 24.08], [-6.1, 4.07, 23.79], [-4.08, 8.14, 25.78], [-0.01, 4.07, 6.67], [-0.0, 4.06, 8.55], [-0.0, 6.09, 8.54], [2.03, 4.06, 8.54], [-0.0, 0.0, 10.44], [2.03, 6.1, 10.57], [2.03, 6.1, 12.47], [2.03, 4.06, 12.47], [0.0, 6.1, 12.47], [2.03, 6.1, 14.37], [0.0, 4.06, 14.37], [0.0, 4.06, 16.27], [0.0, 6.1, 16.27], [2.03, 4.06, 16.27], [4.06, 8.13, 18.17], [2.03, 6.1, 18.17], [2.03, 6.1, 20.07], [2.03, 4.06, 20.07], [0.0, 6.1, 20.07], [2.03, 6.09, 21.98], [-0.02, 4.01, 21.97], [-0.02, 4.08, 23.86], [-0.0, 6.11, 23.77], [-6.11, 8.1, 23.99], [-7.86, 4.1, 25.78], [-0.01, 8.13, 6.67], [-0.0, 8.13, 8.55], [-0.0, 10.16, 8.54], [2.03, 8.13, 8.54], [-0.0, 4.07, 10.44], [-2.03, 2.03, 10.57], [-2.03, 2.03, 12.47], [2.03, 8.13, 12.47], [-4.06, 2.03, 12.47], [-2.03, 2.03, 14.37], [0.0, 8.13, 14.37], [0.0, 8.13, 16.27], [-4.06, 2.03, 16.27], [2.03, 8.13, 16.27], [0.0, 4.06, 18.17], [-2.03, 2.03, 18.17], [-2.03, 2.03, 20.07], [2.03, 8.13, 20.07], [-4.06, 2.03, 20.07], [-2.03, 2.04, 21.98], [0.01, 8.2, 21.98], [0.0, 8.12, 23.87], [0.03, 10.14, 24.08], [2.05, 8.16, 24.08], [-0.05, 4.38, 25.77], [0.88, 3.07, 45.03], [-2.17, 2.05, 45.05], [-2.17, 2.05, 41.76], [0.88, 3.07, 41.76], [0.88, 3.07, 38.42], [-2.17, 2.05, 38.42], [-2.17, 2.05, 35.08], [0.88, 3.07, 35.08], [0.88, 3.06, 31.74], [-2.17, 2.05, 31.73], [-2.17, 2.05, 28.38], [0.9, 3.03, 28.54], [2.91, 7.13, 45.03], [-0.13, 6.12, 45.05], [-0.13, 6.12, 41.76], [2.91, 7.14, 41.76], [2.91, 7.13, 38.42], [-0.14, 6.11, 38.42], [-0.14, 6.11, 35.08], [2.91, 7.13, 35.08], [2.91, 7.13, 31.74], [-0.13, 6.11, 31.7], [-0.12, 6.11, 28.11], [2.89, 7.12, 28.54], [-3.18, 5.1, 45.03], [-6.23, 4.08, 45.05], [-6.23, 4.09, 41.76], [-3.18, 5.1, 41.76], [-3.19, 5.1, 38.42], [-6.23, 4.08, 38.42], [-6.23, 4.08, 35.08], [-3.19, 5.1, 35.08], [-3.18, 5.1, 31.75], [-6.23, 4.08, 31.7], [-6.21, 4.08, 28.12], [-3.14, 5.11, 28.54], [-1.15, 9.16, 45.03], [-4.2, 8.15, 45.05], [-4.2, 8.15, 41.76], [-1.15, 9.17, 41.76], [-1.15, 9.16, 38.42], [-4.2, 8.15, 38.42], [-4.2, 8.15, 35.08], [-1.15, 9.16, 35.08], [-1.15, 9.16, 31.74], [-4.2, 8.15, 31.79], [-4.2, 8.15, 28.45], [-1.16, 9.19, 28.53]], "largest_force_eV_per_A": 0.051}, "notes_on_the_results": {"warnings": ["The slab of BaSe carries a field, by which its levels are put 0.12 eV higher at the interface than in its middle. The values are less sure for that.", "In r²SCAN's narrower gaps the two crystals' bands overlap, so charge that passes between them may make the offsets too small."]}, "run_times": ["structure search with the learned potential PET-MAD and D3 (173 atoms): 678 s on 16 vCPUs (AMD EPYC).", "r²SCAN+rVV10 potentials and edges of a bulk crystal in our DFT code, 2 runs (2 to 5 atoms): 5 to 7 s each on 16 vCPUs (AMD EPYC, Intel Xeon).", "HSE06 band edges of a bulk crystal in our DFT code, 2 runs (2 to 5 atoms): 6 s each on 16 vCPUs (AMD EPYC).", "r²SCAN+rVV10 relaxation of a slab in our DFT code, 3 runs (48 to 173 atoms): 37 to 808 s each on 16 vCPUs (AMD EPYC, Intel Xeon).", "r²SCAN+rVV10 single point of a slab in our DFT code (173 atoms): 467 s on 60 vCPUs (Intel Xeon).", "r²SCAN+rVV10 single point of a slab in our DFT code, 2 runs (48 to 125 atoms): 32 to 185 s each on 16 vCPUs (AMD EPYC)."]}